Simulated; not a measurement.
{"property": "segregation of a dopant, solute or vacancy to a planar fault", "host": "InP", "host_structure": "zinc-blende", "fault": "intrinsic stacking fault on (1 1 1)", "guest": "Si on a site of In, at a charge of +1", "series": ["Guests on sites of In at the intrinsic stacking fault on (1 1 1) in zinc-blende InP"], "definition": "A segregation energy is that of the cell with the guest at a site, less that with it at the reference, 13.3 Å from the fault's middle. A negative one means that the fault binds the guest. The cell has a uniform background of opposite charge, and no free carriers. The record is for this charge alone, which needn't be the stable one. The fault is polar: in r²SCAN an electron's potential energy steps by +0.033 eV across it, as the height rises towards the cation face. So a positive guest lies 0.033 eV higher anywhere below the fault, until free carriers screen the step. Its energies are shifted to count from the crystal on the other side, with the repeated cell's own field taken out. Every method takes r²SCAN's step, so they agree more than they otherwise would. ", "method": "r²SCAN in VASP 6.6.1, with plane waves and PAW, in a fixed periodic cell of 192 sites, in which the faults lie 27 Å apart and the guest 14.6 Å from its images. The learned potential PET-MAD, which knows no charge, relaxed 20 starts, with the guest or its neighbours pushed off each site. r²SCAN relaxed every atom, from each ideal site, shaken and without symmetry. It took the PAW files P, In and Si, and our own optimiser moved the atoms. Any Bader charges are critic2's, on VASP's grid, and any moments are within the PAW spheres. The plane waves had a cutoff of 350 eV, with Gaussian smearing of 0.01 eV, and energies are taken to zero width. The k-mesh was 2×2×1, shifted off Γ. Each final structure was run with and without spin, unless it had closed shells and a gap of over 0.4 eV, and the lower state kept. HSE06 and PBEsol repeated the main sites as single points on r²SCAN's structures, at 350 and 350 eV. The structures were scaled by 0.998 for PBEsol, which brings the pure host to that functional's own volume. HSE06 began from r²SCAN's spin, at the one k-point (¼, ¼, ¼) and with a coarser grid for the orbitals, and its energies add r²SCAN's change from those to its own mesh and grid. There is no spin–orbit coupling, and no vibration or temperature. Neighbours are listed out to 3.14 Å, or to 1.22 times the nearest one's distance if that is more. The clean fault's and the perfect crystal's values are from smaller cells, with their own meshes and cutoffs. VASP's warning BRMIX is harmless where it comes from starting a charged cell with neutral atoms' densities.", "known_errors": "No segregation energy has been checked against a measurement. Wider or longer cells moved ten guests' energies by 0.003 eV (3%) on average, and at most by 0.019. A search with about three times the starts, and harder shakes, changed one of 32 cases drawn at random by over 0.01 eV: an interstitial H, by 0.08. None of those guests had a lone pair. Any checks and tests that are quoted were made in another program, our DFT code, on like cells. On 33 cases in semiconductors, the two programs' segregation energies differed on average by 0.005 eV (2%) in r²SCAN and 0.004 (2%) in HSE06, and at most by 0.04 of 1.5 eV.", "segregation_energy_on_the_site_nearest_the_fault's_middle_eV": {"r2SCAN": 0.033, "HSE06": 0.029, "PBEsol": 0.026}, "agreement": "The methods agree on the sign. They span 0.007, or 24% of their mean size.", "lowest_site_near_the_fault": {"height_ang": 3.87, "segregation_energy_eV": {"r2SCAN": -0.007, "HSE06": -0.009, "PBEsol": -0.008}}, "sites": [{"height_ang": 0.43, "segregation_energy_eV": {"r2SCAN": 0.033, "HSE06": 0.029, "PBEsol": 0.026}, "r2SCAN": {"without_the_guest": {"stacking": "hexagonal", "neighbours_ang": "3 P at 2.576, 1 P at 2.581"}, "neighbours_ang": "3 P at 2.307, 1 P at 2.316", "move_off_the_site_ang": 0.01, "bader_charge_e": 1.8, "gap_on_a_mesh_that_misses_the_band_edges_eV": 1.71}}, {"height_ang": -3.01, "segregation_energy_eV": {"r2SCAN": 0.062, "HSE06": 0.06, "PBEsol": 0.056}, "r2SCAN": {"without_the_guest": {"stacking": "hexagonal", "neighbours_ang": "3 P at 2.576, 1 P at 2.581"}, "neighbours_ang": "3 P at 2.309, 1 P at 2.317", "move_off_the_site_ang": 0.0, "bader_charge_e": 1.7, "gap_on_a_mesh_that_misses_the_band_edges_eV": 1.67}}, {"height_ang": 3.87, "segregation_energy_eV": {"r2SCAN": -0.007, "HSE06": -0.009, "PBEsol": -0.008}, "r2SCAN": {"without_the_guest": {"stacking": "cubic", "neighbours_ang": "4 P at 2.574"}, "neighbours_ang": "4 P at 2.307", "move_off_the_site_ang": 0.01, "bader_charge_e": 1.8, "gap_on_a_mesh_that_misses_the_band_edges_eV": 1.71}}, {"height_ang": 10.73, "segregation_energy_eV": {"r2SCAN": 0.0}, "r2SCAN": {"without_the_guest": {"stacking": "cubic", "neighbours_ang": "4 P at 2.575"}, "neighbours_ang": "4 P at 2.308", "move_off_the_site_ang": 0.0, "bader_charge_e": 1.8, "gap_on_a_mesh_that_misses_the_band_edges_eV": 1.64}}, {"height_ang": -13.32, "role": "the reference", "stands_at_eV": 0.032, "r2SCAN": {"without_the_guest": {"stacking": "cubic", "neighbours_ang": "4 P at 2.575"}, "neighbours_ang": "2 P at 2.307, 2 P at 2.310", "move_off_the_site_ang": 0.0, "bader_charge_e": 1.8, "gap_on_a_mesh_that_misses_the_band_edges_eV": 1.63}}], "clean_fault_r2SCAN": {"energy_mJ_per_m2": 17.8, "expansion_along_the_normal_ang": 0.016, "volume_for_each_site_ang3": 26.3}, "perfect_crystal_r2SCAN": {"space_group": "F-43m (216)", "unstrained_cell_to_which_the_indices_refer": {"a_ang": 5.946, "b_ang": 5.946, "c_ang": 5.946, "alpha": 90.0, "beta": 90.0, "gamma": 90.0}, "bulk_modulus_at_fixed_shape_and_sites_GPa": 70, "unstrained_gap_on_its_own_denser_mesh_eV": 0.94}, "structures_r2SCAN": {"about": "The atoms are those nearest the guest, in Å from it, with z along the fault's normal.", "cell_ang": [[12.614, -7.283, 0.0], [0.0, 14.566, 0.0], [0.0, 0.0, 27.482]], "at_a_height_of_0.43_ang": ["Si 0.000 0.000 0.000", "P -1.884 -1.088 -0.768", "P 0.000 2.176 -0.768", "P 1.884 -1.089 -0.768", "P -0.001 -0.001 2.316", "In 2.109 3.576 0.026", "In 4.151 0.038 0.026", "In -4.152 0.037 0.026", "In -2.109 3.577 0.026", "In -2.054 -1.186 -3.409", "In -2.043 -3.616 0.026", "In 2.043 -3.615 0.027", "In 0.001 2.374 -3.409", "In 2.056 -1.186 -3.409", "In -2.094 -1.209 3.380", "In -0.001 2.417 3.381", "In 2.093 -1.210 3.381", "P 0.001 0.000 -4.350"], "at_the_reference": ["Si 0.000 0.000 0.000", "P -0.001 0.001 2.305", "P -1.886 1.089 -0.768", "P 1.886 1.089 -0.768", "P -0.001 -2.178 -0.769", "In 2.095 -1.209 3.367", "In 2.049 1.183 -3.406", "In -2.097 -1.209 3.367", "In 0.000 -2.366 -3.406", "In -2.049 1.183 -3.406", "In -0.001 2.421 3.367", "In 4.153 -0.031 0.017", "In -2.104 -3.581 0.017", "In 2.103 -3.581 0.017", "In -4.153 -0.031 0.017", "In 2.050 3.613 0.017", "In -2.050 3.612 0.017"]}, "run_times": ["r²SCAN relaxation of the perfect crystal, in VASP (2 atoms): 128 s on 16 vCPUs (AMD EPYC).", "r²SCAN relaxation of a fault, with single points of it and of the perfect crystal, in VASP, 2 runs (16 to 28 atoms): 157 to 460 s each on 32 vCPUs (AMD EPYC).", "a search of a guest's sites and forms on the learned potential PET-MAD (192 atoms): 89 s on 16 vCPUs (AMD EPYC).", "r²SCAN runs of the wide cell without a guest, in VASP, 2 runs (192 atoms): 656 to 2,124 s each on 32 vCPUs (AMD EPYC).", "r²SCAN relaxation and single point of a guest at one site, in VASP, 5 runs (192 atoms): 1,760 to 2,500 s each on 32 vCPUs (AMD EPYC, Intel Xeon).", "HSE06 single points on r²SCAN's structures, in VASP, 4 runs (192 atoms): 2,881 to 3,828 s each on 32 vCPUs (AMD EPYC, Intel Xeon).", "PBEsol search for the perfect crystal's volume, in VASP (2 atoms): 20 s on 16 vCPUs (AMD EPYC).", "PBEsol single points on r²SCAN's structures, in VASP, 4 runs (192 atoms): 170 to 343 s each on 32 vCPUs (AMD EPYC, Intel Xeon)."]}